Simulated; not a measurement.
{"formula": "CaGdO(BO3)", "space_group": "Pnma", "property": "band gap", "method": {"name": "HSE06, without phonons or spin–orbit coupling", "program": "dft", "known_error": "In our tests on crystals other than halides to which it gave 4 to 6 eV, HSE06 missed 14 measured band gaps by 0.4 eV on average, nearly always too narrow, and 28 edges of absorption by as much, either way."}, "notes": ["HSE06 with spin–orbit coupling isn't set up here for magnets.", "The remaining notes are on the crystal's structure and ground state.", "r²SCAN can choose the wrong magnetic order, or give one to a crystal that really has none."], "values": {"band_gap_eV": 5.82, "gap_type": "direct", "valence_top_at": "Γ", "conduction_bottom_at": "Γ", "least_direct_gap_eV": 5.82, "band_gap_with_spin_orbit_eV": null}, "structure": {"cell": {"a": 10.476, "b": 3.627, "c": 9.744}, "sites": [["Ca", "4c", 0.0825, 0.25, 0.1756], ["Gd", "4c", 0.1158, 0.25, 0.5875], ["B", "4c", 0.1974, 0.25, 0.8688], ["O", "4c", 0.0051, 0.25, 0.3874], ["O", "4c", 0.0665, 0.25, 0.8452], ["O", "4c", 0.2435, 0.25, 0.0015], ["O", "4c", 0.2785, 0.25, 0.7559]], "relaxed_in": "r²SCAN", "starting_structure": "a guess, made by putting other elements into another crystal's structure, and relaxing or resizing it with learned potentials"}, "ground_state": {"method": "r²SCAN", "program": "dft", "energy_above_hull_meV_per_atom": 0, "band_gap_eV": 4.65, "magnetic_order": "antiferromagnetic"}, "run_times": {"this_property": ["HSE06 single point with band energies (28 atoms, 20 k-points, bands at 6 k-points, spin-polarised): 1.7 min on 16 vCPUs (Intel Xeon)."]}}